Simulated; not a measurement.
{"formula": "KRa4F10", "space_group": "I4/m", "property": "magnetocrystalline anisotropy and orbital moments", "method": {"name": "r²SCAN with spin–orbit coupling, by second variation with a local stand-in for r²SCAN's exchange–correlation kernel in the spins' response", "program": "dft", "known_error": "On 20 ferromagnetic metals in our tests, given their measured structures and orders, it had the measured easy direction for 15 and the anisotropy constant within a factor of two for 10, but another order can reverse its sign."}, "notes": ["These values belong to the calculated collinear order, which may well not be the real one, and another order would have others.", "The finest k-mesh has 1,536 points, with 177 empty bands and a smearing of 0.1 eV.", "An element's sites are numbered as they come in the structure.", "The remaining notes are on the crystal's structure and ground state.", "Nearly all the compounds of Ra from which the hull is built are copies of like elements' compounds, so a missing competing phase is likelier than usual.", "r²SCAN can give a metal moments that are too large, or that the real one lacks, and can choose the wrong order."], "caution": "The crystal's structure or ground state is in some doubt; see the notes after the results.", "structure": {"cell": {"a": 10.05, "c": 6.359}, "sites": [["K", "2a", 0, 0, 0], ["Ra", "8h", 0.2008, 0.3984, 0], ["F", "4d", 0, 0.5, 0.25], ["F", "16i", 0.0993, 0.2057, 0.2537]], "relaxed_in": "r²SCAN", "starting_structure": "a guess, made by putting other elements into another crystal's structure, with its cell estimated from like compounds, by learned potentials and a fit to DFT's volumes"}, "values": {"anisotropy_constant_MJ_per_m3": null}, "ground_state": {"method": "r²SCAN", "program": "dft", "energy_above_hull_meV_per_atom": 52, "magnetic_order": "ferromagnetic", "kind_of_order_is_decided_in_this_method": false}, "notes_on_the_results": {"notes": ["None of the figures below is given as a value, since it is an oxide or a halide that comes out as a metal, which is often false and then spoils the anisotropy.", "Spin–orbit coupling is added to the collinear state by second variation. In r²SCAN the spin moments within atomic spheres are F1 0.04, F2 0.11 μB.", "The spins come out lying in the plane at right angles to c. Along c they cost 0.44 meV per magnetic atom more, so K = −1.76 MJ/m³, to within about 1.25 from the k-points and their smearing.", "Orbital moments within atomic spheres, in second variation, with the spins along c and then along a, and positive where parallel to the atom's spin: Ra 0.013 and 0.015; F1 −0.002 and −0.003 μB.", "The remaining notes are on the crystal's structure and ground state.", "The magnetic order is undecided, since a rougher run with opposed spins, which are slight within the atomic spheres, ended near or below parallel spins and wasn't followed up.", "The ground state's Fermi level lies less than 0.1 eV below a gap of about 6.8 eV, with 1 hole between them for every 15 atoms. The crystal's carriers and moments are those of holes in its anions' p bands. A functional without exact exchange spreads such holes too far, and so can a hybrid on the same symmetric structure. A real crystal would probably trap them, on single anions or in bonds between two, and not be a magnetic metal."]}, "run_times": {"this_property": ["r²SCAN single point with force-theorem magnetic anisotropy, 2 runs (15 atoms, 192 k-points, spin-polarised): 2.5 min and 5.9 min (1,536-point k-mesh for the non-self-consistent bands) on 16 vCPUs (Intel Xeon).", "pymatgen, Ewald sums of magnetic dipoles: 1 s on 4 vCPUs (AMD EPYC).", "Together these used 2.2 vCPU-hours."]}}